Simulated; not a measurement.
{"step": "COOH* → CO* + OH*", "face": "ZrSi₂(021)", "method": "r²SCAN+rVV10 single points in two plane-wave PAW programs, our DFT code and VASP 6.6.1 (at 600 eV, mostly on its GW or hard potentials, with real-space projectors and from a rough start in RPBE), on a saddle and the minima on its two sides, as rev-vdW-DF2 made them from a learned potential's path. They share the slab of 54 atoms, the k-mesh and the smearing. Both values are without spin, so that they can be compared. rev-vdW-DF2 found no moment at the saddle, though r²SCAN may have a lower, magnetic state. The minima needn't be the lowest states of the reactants and products, and a star marks what is adsorbed. This tests the programs, and says nothing of the functional's own error.", "bonded": {"before": "C to 1 Si; O to 1 Zr", "top": "C to 1 Si; O to 1 Zr", "after": "C to 1 Si; O to 1 Zr"}, "top_above_the_minimum_before_it_eV": {"our DFT code": 0.546, "VASP": 0.55, "difference": "0.004 eV, 0.7% of their mean size"}, "top_above_the_minimum_after_it_eV": {"our DFT code": 0.03, "VASP": 0.032, "difference": "0.002 eV, of values near zero"}, "run_times": ["r²SCAN+rVV10 single point on a slab in our DFT code, with a search for lower electronic states, 3 runs (58 atoms): 61 to 199 s each on 16 vCPUs (AMD EPYC, Intel Xeon)."]}